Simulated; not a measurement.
{"series": "Wet etching by H₂O₂ with F⁻, as an oxidant, with 3 further water molecules: Si–GeH₃, with OH or GeH₃ on the centre", "what_changes": "the number of GeH₃ groups on the centre", "about": "These values are gathered from the members' own records, and the series may have further members that aren't given here. A pair of members is compared in the methods that have both. The methods disagree on it if two put it in opposite orders, each by more than any stated margin, and it's otherwise too close to tell if one is within that margin. Signs are counted likewise. A percentage is null where the mean size is within the margin. Agreement between methods doesn't show that they're right.", "quantities": [{"quantity": "the free-energy barrier at 25 °C, in kJ/mol, as the largest rise from the separate reactants, their complex or an intermediate", "methods_and_checks": ["Each cluster is a free molecule, whose name gives the bond that breaks after a dash, or as atoms 1 and 2 of its SMILES, and one step's rate isn't a film's etch rate. The functionals' values are def2-TZVPD single points by PySCF 2.15.1, in SMD water unless another continuum is named, on B3LYP-D4's structures, which a learned potential proposed, and with B3LYP-D4's vibrations. Any CCSD(T) is Psi4 1.11's DLPNO, with MP2's correction to the basis limit and ωB97M-V's solvation. The separate reactants are the cluster alone, and the etchant with its waters, each at 1 mol/L but for water, which is pure. Every method's barrier is along the path whose top is the lowest found by ωB97M-V, though it may start from a minimum beside that path, and every method's highest free energy is on that same path, which needn't be the lowest by the other methods. These calculations missed their check against measurements. ωB97M-V's barriers are 13 kJ/mol (17%) off on average for molecules in water, and order 49 of 53 clearly different pairs rightly, but its differences are about as far off as the measured ones are large. Against films' etch rates it's 27 kJ/mol (30%) off for Si, Ge and their compounds, and 44 (54%) too low for metals' oxides. It orders only 24 of 35 clear pairs of films rightly, and wrongly makes nitride faster than silica in dilute HF, and Ge slower than Si in H₂O₂.", "In our oxidations by peroxides, ωB97M-V is on average 14 kJ/mol (about 12% of the barrier) above CCSD(T) at 100 highest saddles whose O–O is over 1.7 Å, by up to 49, but on average level with it at 292 shorter ones. So a barrier with a long O–O is probably too high, and its choice between two mechanisms with unlike O–O lengths is unreliable.", "The products' complex is the lowest oxidised form that was found, which may lie further steps beyond the last saddle.", "The etchant's parts start together, and the cost of bringing them together from a dilute bath is left out."], "members": [{"member": "Si(OH)₃–GeH₃", "note": "Oxidation in several steps. Its zero leaves out the coming together of F⁻ and H₂O₂ from a dilute bath, whose free energy is −6 kJ/mol by ωB97M-V at 1 mol/L, from three waters round each.", "ωB97M-V": 61.8, "PBE0-D3(BJ)": 59.1, "r²SCAN-D4": 41.4, "LC-ωPBE-D3(BJ)": 107.3, "ωB97M-V in C-PCM": 49.6}, {"member": "Si(GeH₃)(OH)₂–GeH₃", "note": "Oxidation in several steps. Its zero leaves out the coming together of F⁻ and H₂O₂ from a dilute bath, whose free energy is −6 kJ/mol by ωB97M-V at 1 mol/L, from three waters round each. Its record lists a doubt.", "ωB97M-V": 66.1, "PBE0-D3(BJ)": 61.9, "r²SCAN-D4": 42.0, "LC-ωPBE-D3(BJ)": 110.8, "ωB97M-V in C-PCM": 52.5}, {"member": "Si(GeH₃)₂(OH)–GeH₃", "note": "Oxidation in several steps. Its zero leaves out the coming together of F⁻ and H₂O₂ from a dilute bath, whose free energy is −6 kJ/mol by ωB97M-V at 1 mol/L, from three waters round each.", "ωB97M-V": 96.1, "PBE0-D3(BJ)": 84.9, "r²SCAN-D4": 65.3, "LC-ωPBE-D3(BJ)": 125.3, "ωB97M-V in C-PCM": 76.3}, {"member": "Si(GeH₃)₃–GeH₃", "note": "Oxidation in several steps. Its zero leaves out the coming together of F⁻ and H₂O₂ from a dilute bath, whose free energy is −6 kJ/mol by ωB97M-V at 1 mol/L, from three waters round each.", "ωB97M-V": 135.0, "PBE0-D3(BJ)": 122.3, "r²SCAN-D4": 90.8, "LC-ωPBE-D3(BJ)": 167.7, "ωB97M-V in C-PCM": 113.7}], "agreement": {"margin": 4.0, "all methods": {"on_each_member's_sign": {"agree": 4, "disagree": 0}, "on_each_pair's_order": {"agree": 5, "disagree": 0, "too_close_to_tell": 1}}, "PBE0-D3(BJ) against ωB97M-V": {"on_each_member's_sign": {"agree": 4, "disagree": 0}, "on_each_pair's_order": {"agree": 5, "disagree": 0, "too_close_to_tell": 1}, "mean_difference": -7.7, "mean_absolute_difference_as_percent_of_the_mean_size": 8.6, "mean_absolute_difference_in_changes_between_members_as_percent_of_their_mean_size": 14.8}, "r²SCAN-D4 against ωB97M-V": {"on_each_member's_sign": {"agree": 4, "disagree": 0}, "on_each_pair's_order": {"agree": 5, "disagree": 0, "too_close_to_tell": 1}, "mean_difference": -29.9, "mean_absolute_difference_as_percent_of_the_mean_size": 33.3, "mean_absolute_difference_in_changes_between_members_as_percent_of_their_mean_size": 31.3}, "LC-ωPBE-D3(BJ) against ωB97M-V": {"on_each_member's_sign": {"agree": 4, "disagree": 0}, "on_each_pair's_order": {"agree": 5, "disagree": 0, "too_close_to_tell": 1}, "mean_difference": 38.0, "mean_absolute_difference_as_percent_of_the_mean_size": 42.4, "mean_absolute_difference_in_changes_between_members_as_percent_of_their_mean_size": 24.4}, "ωB97M-V in C-PCM against ωB97M-V": {"on_each_member's_sign": {"agree": 4, "disagree": 0}, "on_each_pair's_order": {"agree": 5, "disagree": 0, "too_close_to_tell": 1}, "mean_difference": -16.7, "mean_absolute_difference_as_percent_of_the_mean_size": 18.6, "mean_absolute_difference_in_changes_between_members_as_percent_of_their_mean_size": 13.4}}}, {"quantity": "the path's highest free energy above the separate reactants at 25 °C, in kJ/mol", "methods_and_checks": ["Each cluster is a free molecule, whose name gives the bond that breaks after a dash, or as atoms 1 and 2 of its SMILES, and one step's rate isn't a film's etch rate. The functionals' values are def2-TZVPD single points by PySCF 2.15.1, in SMD water unless another continuum is named, on B3LYP-D4's structures, which a learned potential proposed, and with B3LYP-D4's vibrations. Any CCSD(T) is Psi4 1.11's DLPNO, with MP2's correction to the basis limit and ωB97M-V's solvation. The separate reactants are the cluster alone, and the etchant with its waters, each at 1 mol/L but for water, which is pure. Every method's barrier is along the path whose top is the lowest found by ωB97M-V, though it may start from a minimum beside that path, and every method's highest free energy is on that same path, which needn't be the lowest by the other methods. These calculations missed their check against measurements. ωB97M-V's barriers are 13 kJ/mol (17%) off on average for molecules in water, and order 49 of 53 clearly different pairs rightly, but its differences are about as far off as the measured ones are large. Against films' etch rates it's 27 kJ/mol (30%) off for Si, Ge and their compounds, and 44 (54%) too low for metals' oxides. It orders only 24 of 35 clear pairs of films rightly, and wrongly makes nitride faster than silica in dilute HF, and Ge slower than Si in H₂O₂.", "In our oxidations by peroxides, ωB97M-V is on average 14 kJ/mol (about 12% of the barrier) above CCSD(T) at 100 highest saddles whose O–O is over 1.7 Å, by up to 49, but on average level with it at 292 shorter ones. So a barrier with a long O–O is probably too high, and its choice between two mechanisms with unlike O–O lengths is unreliable.", "The products' complex is the lowest oxidised form that was found, which may lie further steps beyond the last saddle.", "The etchant's parts start together, and the cost of bringing them together from a dilute bath is left out."], "members": [{"member": "Si(OH)₃–GeH₃", "ωB97M-V": 61.8, "PBE0-D3(BJ)": 59.1, "r²SCAN-D4": 41.4, "LC-ωPBE-D3(BJ)": 107.3, "ωB97M-V in C-PCM": 49.6}, {"member": "Si(GeH₃)(OH)₂–GeH₃", "ωB97M-V": 66.1, "PBE0-D3(BJ)": 61.9, "r²SCAN-D4": 42.0, "LC-ωPBE-D3(BJ)": 110.8, "ωB97M-V in C-PCM": 52.5}, {"member": "Si(GeH₃)₂(OH)–GeH₃", "ωB97M-V": 96.1, "PBE0-D3(BJ)": 84.9, "r²SCAN-D4": 65.3, "LC-ωPBE-D3(BJ)": 125.3, "ωB97M-V in C-PCM": 76.3}, {"member": "Si(GeH₃)₃–GeH₃", "ωB97M-V": 135.0, "PBE0-D3(BJ)": 122.3, "r²SCAN-D4": 90.8, "LC-ωPBE-D3(BJ)": 167.7, "ωB97M-V in C-PCM": 113.7}], "agreement": {"margin": 4.0, "all methods": {"on_each_member's_sign": {"agree": 4, "disagree": 0}, "on_each_pair's_order": {"agree": 5, "disagree": 0, "too_close_to_tell": 1}}, "PBE0-D3(BJ) against ωB97M-V": {"on_each_member's_sign": {"agree": 4, "disagree": 0}, "on_each_pair's_order": {"agree": 5, "disagree": 0, "too_close_to_tell": 1}, "mean_difference": -7.7, "mean_absolute_difference_as_percent_of_the_mean_size": 8.6, "mean_absolute_difference_in_changes_between_members_as_percent_of_their_mean_size": 14.8}, "r²SCAN-D4 against ωB97M-V": {"on_each_member's_sign": {"agree": 4, "disagree": 0}, "on_each_pair's_order": {"agree": 5, "disagree": 0, "too_close_to_tell": 1}, "mean_difference": -29.9, "mean_absolute_difference_as_percent_of_the_mean_size": 33.3, "mean_absolute_difference_in_changes_between_members_as_percent_of_their_mean_size": 31.3}, "LC-ωPBE-D3(BJ) against ωB97M-V": {"on_each_member's_sign": {"agree": 4, "disagree": 0}, "on_each_pair's_order": {"agree": 5, "disagree": 0, "too_close_to_tell": 1}, "mean_difference": 38.0, "mean_absolute_difference_as_percent_of_the_mean_size": 42.4, "mean_absolute_difference_in_changes_between_members_as_percent_of_their_mean_size": 24.4}, "ωB97M-V in C-PCM against ωB97M-V": {"on_each_member's_sign": {"agree": 4, "disagree": 0}, "on_each_pair's_order": {"agree": 5, "disagree": 0, "too_close_to_tell": 1}, "mean_difference": -16.7, "mean_absolute_difference_as_percent_of_the_mean_size": 18.6, "mean_absolute_difference_in_changes_between_members_as_percent_of_their_mean_size": 13.4}}}]}